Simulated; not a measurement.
{"series": "Adsorption of NHx on Si(111), with one F on each top Si atom", "what_changes": "the number of H", "about": "These values are gathered from the members' own records, and the series may have further members that aren't given here. A pair of members is compared in the methods that have both. The methods disagree on it if two put it in opposite orders, each by more than any stated margin, and it's otherwise too close to tell if one is within that margin. Signs are counted likewise. A percentage is null where the mean size is within the margin. Agreement between methods doesn't show that they're right.", "quantities": [{"quantity": "adsorption energy, in eV", "methods_and_checks": ["Plane-wave PAW DFT, with one adsorbate in a periodic slab's cell. A learned potential proposed the poses, r²SCAN+rVV10 relaxed the best, and the other functionals took its lowest structure, which they relaxed again on metals and left as it was elsewhere, so another form may be lower in them. Each value is for the lowest structure found in which the adsorbate stays whole, counted from the clean slab and the free adsorbate, and is negative for binding. A member that reacted in every start, or in effect in its lowest structure, is missing. Reactions weren't searched for and no barrier was calculated, so a member with no remark on a lower product may be only metastable too. Members can also differ in their cell, as each one's coverage shows, and unlike surfaces in their slab's thickness and in how fully they're ended."], "members": [{"member": "N", "note": "0.9 per nm²; N bonded to the surface's Si at 1.74 Å, reaching below the outermost atoms; its class is unchecked against measurements", "r²SCAN+rVV10": -4.33, "rev-vdW-DF2": -4.54, "RPBE-D3": -4.06, "HSE06-D3": -4.27, "ωB97M-V": -4.39}, {"member": "NH2", "note": "0.9 per nm²; N bonded to the surface's Si at 1.79 Å; its class is unchecked against measurements", "r²SCAN+rVV10": -1.87, "rev-vdW-DF2": -1.93, "RPBE-D3": -1.6, "HSE06-D3": -1.79, "ωB97M-V": -1.86}, {"member": "NH3", "note": "0.9 per nm²; no bond to the surface; its class is unchecked against measurements", "r²SCAN+rVV10": -0.42, "rev-vdW-DF2": -0.37, "RPBE-D3": -0.31, "HSE06-D3": -0.35, "ωB97M-V": -0.42}], "agreement": {"margin": 0.05, "all methods": {"on_each_member's_sign": {"agree": 3, "disagree": 0}, "on_each_pair's_order": {"agree": 3, "disagree": 0}}, "rev-vdW-DF2 against r²SCAN+rVV10": {"on_each_member's_sign": {"agree": 3, "disagree": 0}, "on_each_pair's_order": {"agree": 3, "disagree": 0}, "mean_difference": -0.0733, "mean_absolute_difference_as_percent_of_the_mean_size": 4.8, "mean_absolute_difference_in_changes_between_members_as_percent_of_their_mean_size": 6.6}, "RPBE-D3 against r²SCAN+rVV10": {"on_each_member's_sign": {"agree": 3, "disagree": 0}, "on_each_pair's_order": {"agree": 3, "disagree": 0}, "mean_difference": 0.217, "mean_absolute_difference_as_percent_of_the_mean_size": 9.8, "mean_absolute_difference_in_changes_between_members_as_percent_of_their_mean_size": 4.1}, "HSE06-D3 against r²SCAN+rVV10": {"on_each_member's_sign": {"agree": 3, "disagree": 0}, "on_each_pair's_order": {"agree": 3, "disagree": 0}, "mean_difference": 0.07, "mean_absolute_difference_as_percent_of_the_mean_size": 3.2, "mean_absolute_difference_in_changes_between_members_as_percent_of_their_mean_size": 0.5}, "ωB97M-V against r²SCAN+rVV10": {"on_each_member's_sign": {"agree": 3, "disagree": 0}, "on_each_pair's_order": {"agree": 3, "disagree": 0}, "mean_difference": -0.0167, "mean_absolute_difference_as_percent_of_the_mean_size": 1.1, "mean_absolute_difference_in_changes_between_members_as_percent_of_their_mean_size": 1.8}}}]}